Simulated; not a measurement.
{"material": "P4/nmm WO₃(001) on Fm-3m NaI(100)", "family": "junctions of semiconductors and insulators", "design": {"substrate": "NaI", "film": "WO3", "fit": 1}, "method": "One abrupt interface between two stoichiometric slabs in vacuum, at 0 K, with the film strained to the substrate. Indices are on the axes of each space group's standard setting. Each crystal was relaxed beforehand in r²SCAN+rVV10 in VASP. The learned potential PET-MAD ranked its faces and endings, and with D3 chose the arrangement, and but for magnetic metals and some other magnets set the film's thinning and inner displacements and each slab's far face, which DFT holds as they are. r²SCAN+rVV10 in our DFT code (PAW, 480 eV, dipole correction) relaxed up to 6 Å on each side of the interface, and the same atoms of each slab alone, for up to three pairs of endings. The values are those of the pair with the highest work of separation less the cost of its two cuts, which is the potential's less what the bare slabs gain in DFT. Band edges are those of the unstrained bulk crystals in HSE06, plus any spin–orbit shift from r²SCAN in VASP, lined up by the atoms' potentials in each slab's middle, and followed to the interface along any field there.", "check_against_measurements": {"summary": "The valence offsets were compared with published measurements on 103 pairs, whatever face was measured, and the conduction offsets on 40, many of them derived from measured gaps. They were 0.91 and 0.93 eV off (root mean square). Half of the valence offsets were within 0.38 eV, but 19 missed by over 1 eV, and the worst by 3.9 eV. Sorted afterwards, those with a face that is said to be made neutral by a partly filled plane, or with a warning of a field, did no better than predicting no change, and those with a gap of over 6 eV were about 1.2 eV off. The work and the dipole are unchecked. About a fifth of the library was added after this comparison: most of its magnets, ordered alloys and semimetals, every crystal of over 24 atoms, and those with Pr, Nd or a noble gas.", "properties": {"valence offset": {"bar": "missed, with a mean error in a change of 0.92 eV, against a bar of 0.35 and 1.76 for predicting no change", "least_change_taken_as_resolved": "0.95 eV"}, "conduction offset": {"bar": "missed, with a mean error in a change of 0.70 eV, against a bar of 0.35 and 1.42 for predicting no change", "least_change_taken_as_resolved": "0.95 eV"}}}, "known_limit": "Our DFT code often warns that a k-mesh, which is shifted off Γ, lacks the crystal's symmetry. For 107 bulk crystals with that warning, the HSE06 gaps were within 0.1 eV of VASP's. Its effect on the slabs is untested.", "warnings": ["Nothing tests how far the two crystals would react in time, or whether this interface could be grown. Other faces, endings or oxygen contents can give very different values."], "caution": "Some of these results are doubtful; see the notes after them.", "substrate": {"formula": "NaI", "space_group": "Fm-3m", "lattice_lengths_A": [6.381, 6.381, 6.381], "face": "(100)", "cells_in_the_ending": 1, "outer_planes_before_relaxing": "NaI, NaI at 3.2 Å", "on_the_relaxed_bare_face": "each element's outermost atom lies at a depth of 0.0 Å for I and 0.2 Å for Na", "hse06_gap_eV": 4.47, "r2scan_rvv10_gap_without_spin_orbit_coupling_eV": 4.49, "spin_orbit_coupling_included": true, "bare_ionisation_energy_eV": 6.14, "bare_electron_affinity_eV": 1.67}, "film": {"formula": "WO3", "space_group": "P4/nmm", "lattice_lengths_A": [5.302, 5.302, 3.92], "face": "(001)", "cells_in_the_ending": 1, "outer_planes_before_relaxing": "O, WO₄ at 2.0 Å, W at 2.3 Å (the cut goes through a plane of O₂, and leaves it partly filled, with O)", "on_the_relaxed_bare_face": "each element's outermost atom lies at a depth of 0.0 Å for O and 1.7 Å for W", "note": "The lattice lengths are the unstrained crystal's, and the bare levels the strained film's.", "hse06_gap_eV": 1.66, "r2scan_rvv10_gap_without_spin_orbit_coupling_eV": 0.94, "spin_orbit_coupling_included": true, "bare_ionisation_energy_eV": 9.13, "bare_electron_affinity_eV": 7.46}, "fit": "4 cells of WO₃(001) on 5 of NaI(100), with [010] along [01-3], in 101.8 Å² and 252 atoms; the film is strained by −4.9% and −4.9% in the plane and +4.5% along its normal", "values": {"valence_offset_eV": -2.22, "conduction_offset_eV": -5.03, "work_of_separation_J_per_m2": 0.19, "shortest_distance_across_A": 2.4, "interface_dipole_eV": 0.76, "alignment": "a broken gap (type III), with the lower conduction edge in WO₃ and the higher valence edge in NaI"}, "standard_errors": {"valence_offset_eV": 0.2, "conduction_offset_eV": 0.2, "interface_dipole_eV": 0.2}, "definitions": {"valence_offset_eV": "The film's valence edge less the substrate's.", "conduction_offset_eV": "The film's conduction edge less the substrate's.", "work_of_separation_J_per_m2": "The energy to part the interface into two relaxed slabs, with the film still strained.", "shortest_distance_across_A": "The shortest distance between an atom of the substrate and one of the film.", "interface_dipole_eV": "How far joining raises the film's levels against the substrate's, from where a common vacuum level puts them.", "standard_errors": "Rough allowances for tied endings, a field in a slab, charge in r²SCAN's bands or a semimetal's gap on the k-mesh. They aren't statistical, and leave out the method's own error."}, "search": ["the learned potential PET-MAD, with D3's dispersion, relaxed 32 placings, and has a work of separation of 0.28 J/m² for this one", "NaI ends, before relaxing and in one cell of its face, in NaI, NaI at 3.2 Å", "WO₃ ends, before relaxing and in one cell of its face, in O, WO₄ at 2.0 Å, W at 2.3 Å (the cut goes through a plane of O₂, and leaves it partly filled, with O)"], "other_endings": [], "bonding": "shortest distance across 2.40 Å (O–Na, the film's atom first); contacts within 1.17 times their covalent radii and 0.7 Å of both atoms' shortest: O–Na 3.9 per nm² at 2.40–2.41 Å", "structure": {"cell_A": [[4.512, 9.024, 0.0], [-9.024, 4.512, 0.0], [0.0, 0.0, 57.6]], "symbols": "Na I Na I Na I Na I Na I Na I Na I Na I Na I Na I Na I Na I Na I Na I Na I Na I Na I Na I Na I Na I Na I Na I Na I Na I Na I Na I Na I Na I Na I Na I O W O O O O W O O W O O O O W O O W O O O O W O O W O O O O W O O W O O O O W O O W O O O O W O O W O O O O W O O W O O O O W O O W O O O O W O O W O O O O W O O W O O O O W O O W O O O O W O O W O O O O W O O W O O O O W O O W O O O O W O O W O O O O W O O W O O O O W O O W O O O O W O O W O O O O W O O W O O O O W O O W O O O O W O O W O O O O W O O W O O O O W O O W O O O O W O", "substrate_atoms": 60, "positions_from_the_learned_potential_A": [[-2.25, 6.77, 7.32], [-4.51, 4.51, 7.15], [-4.5, 4.52, 10.36], [-2.25, 6.77, 10.43], [-2.26, 6.77, 13.58], [-4.51, 4.51, 13.58], [-4.51, 4.51, 16.77], [-2.26, 6.77, 16.77], [-2.26, 6.81, 20.02], [-4.52, 4.51, 19.86], [-4.51, 4.51, 22.96], [-2.39, 6.91, 23.06], [-2.25, 11.28, 7.32], [-4.51, 9.02, 7.15], [-4.5, 9.03, 10.36], [-2.25, 11.28, 10.43], [-2.26, 11.28, 13.58], [-4.51, 9.02, 13.58], [-4.51, 9.02, 16.77], [-2.26, 11.28, 16.77], [-2.25, 11.23, 20.03], [-4.56, 9.04, 19.94], [-4.69, 8.91, 23.35], [-2.15, 11.15, 23.09], [-6.76, 6.77, 7.32], [-9.02, 4.51, 7.15], [-9.01, 4.52, 10.36], [-6.77, 6.77, 10.43], [-6.77, 6.77, 13.58], [0.0, 0.0, 13.58], [0.0, 0.0, 16.77], [-6.77, 6.77, 16.77], [-6.81, 6.76, 20.04], [-4.52, 13.5, 19.94], [-4.38, 13.38, 23.35], [-6.89, 6.66, 23.09], [2.26, 6.77, 7.32], [0.01, 4.51, 7.15], [0.01, 4.52, 10.36], [2.26, 6.77, 10.43], [2.26, 6.77, 13.58], [0.0, 4.51, 13.58], [0.0, 4.51, 16.77], [2.26, 6.77, 16.77], [2.25, 6.77, 20.17], [0.0, 4.56, 19.94], [-0.13, 4.7, 23.37], [2.25, 6.79, 23.48], [-2.25, 2.26, 7.32], [0.01, 9.02, 7.15], [0.01, 9.03, 10.36], [-2.25, 2.26, 10.43], [-2.26, 2.26, 13.58], [0.0, 9.02, 13.58], [0.0, 9.02, 16.77], [-2.26, 2.26, 16.77], [-2.21, 2.26, 20.02], [0.04, 9.03, 19.94], [0.17, 9.17, 23.37], [-2.11, 2.38, 23.07], [-4.52, 4.58, 50.45], [-4.51, 4.57, 48.76], [-1.84, 2.12, 48.37], [-4.31, 2.73, 48.38], [-2.66, 4.77, 48.39], [-0.2, 4.16, 48.38], [1.13, 10.21, 47.87], [-4.51, 4.58, 46.28], [1.12, 10.21, 46.15], [-4.51, 4.57, 44.56], [-1.81, 2.11, 44.13], [-4.29, 2.77, 44.13], [-2.7, 4.78, 44.13], [-0.2, 4.13, 44.13], [1.13, 10.21, 43.7], [-4.5, 4.57, 42.16], [1.12, 10.21, 42.01], [-4.51, 4.57, 40.46], [-1.81, 2.11, 40.03], [-4.29, 2.77, 40.04], [-2.7, 4.78, 40.03], [-0.2, 4.13, 40.03], [1.13, 10.21, 39.61], [-4.5, 4.57, 38.06], [1.12, 10.21, 37.91], [-4.51, 4.57, 36.36], [-1.81, 2.11, 35.94], [-4.29, 2.77, 35.94], [-2.7, 4.78, 35.93], [-0.2, 4.13, 35.93], [1.13, 10.21, 35.51], [-4.5, 4.57, 33.96], [1.12, 10.21, 33.81], [-4.51, 4.57, 32.26], [-1.81, 2.11, 31.84], [-4.29, 2.77, 31.84], [-2.7, 4.78, 31.83], [-0.2, 4.13, 31.83], [1.14, 10.21, 31.4], [-4.52, 4.59, 29.79], [1.2, 10.26, 29.67], [-4.51, 4.57, 28.08], [-1.72, 2.12, 27.38], [-4.27, 2.8, 27.57], [-2.74, 4.82, 27.56], [-0.21, 4.15, 27.79], [1.13, 10.18, 27.24], [0.9, 10.0, 25.56], [-2.26, 9.09, 50.45], [-2.25, 9.08, 48.76], [0.41, 6.63, 48.37], [-2.05, 7.24, 48.38], [-0.41, 9.28, 48.39], [2.06, 8.67, 48.38], [-1.13, 5.7, 47.87], [-2.25, 9.09, 46.28], [-1.13, 5.7, 46.15], [-2.25, 9.08, 44.56], [0.45, 6.62, 44.13], [-2.04, 7.28, 44.13], [-0.45, 9.29, 44.13], [2.06, 8.64, 44.13], [-1.13, 5.7, 43.7], [-2.25, 9.09, 42.16], [-1.14, 5.7, 42.01], [-2.25, 9.08, 40.46], [0.45, 6.62, 40.03], [-2.04, 7.28, 40.04], [-0.45, 9.29, 40.03], [2.06, 8.64, 40.03], [-1.13, 5.7, 39.61], [-2.25, 9.09, 38.06], [-1.14, 5.7, 37.91], [-2.25, 9.08, 36.36], [0.45, 6.62, 35.94], [-2.04, 7.28, 35.94], [-0.45, 9.29, 35.93], [2.06, 8.64, 35.93], [-1.13, 5.7, 35.51], [-2.25, 9.09, 33.96], [-1.14, 5.7, 33.81], [-2.25, 9.08, 32.26], [0.45, 6.62, 31.84], [-2.04, 7.28, 31.84], [-0.45, 9.29, 31.83], [2.06, 8.64, 31.83], [-1.13, 5.7, 31.4], [-2.27, 9.09, 29.82], [-1.18, 5.77, 29.67], [-2.26, 9.09, 28.1], [0.46, 6.7, 27.63], [-2.06, 7.37, 27.39], [-0.42, 9.29, 27.81], [2.12, 8.62, 27.62], [-1.1, 5.71, 27.23], [-0.91, 5.49, 25.56], [-0.01, 2.32, 50.45], [0.0, 2.32, 48.76], [-6.36, 4.38, 48.37], [0.2, 0.47, 48.38], [-7.17, 7.03, 48.39], [-4.71, 6.42, 48.38], [-3.38, 12.47, 47.87], [0.0, 2.32, 46.28], [-3.39, 12.47, 46.15], [0.0, 2.32, 44.56], [-6.32, 4.36, 44.13], [0.22, 0.51, 44.13], [-7.21, 7.04, 44.13], [-4.71, 6.39, 44.13], [-3.38, 12.47, 43.7], [0.01, 2.32, 42.16], [-3.39, 12.46, 42.01], [0.0, 2.32, 40.46], [-6.32, 4.36, 40.03], [0.22, 0.51, 40.04], [-7.21, 7.04, 40.03], [-4.71, 6.39, 40.03], [-3.38, 12.47, 39.61], [0.01, 2.32, 38.06], [-3.39, 12.46, 37.91], [0.0, 2.32, 36.36], [-6.32, 4.36, 35.94], [0.22, 0.51, 35.94], [-7.21, 7.04, 35.93], [-4.71, 6.39, 35.93], [-3.38, 12.47, 35.51], [0.01, 2.32, 33.96], [-3.39, 12.46, 33.81], [0.0, 2.32, 32.26], [-6.32, 4.36, 31.84], [0.22, 0.51, 31.84], [-7.21, 7.04, 31.83], [-4.71, 6.39, 31.83], [-3.38, 12.46, 31.4], [-0.0, 2.32, 29.81], [-3.34, 12.4, 29.67], [-0.0, 2.32, 28.1], [-6.29, 4.33, 27.55], [0.2, 0.48, 27.8], [-7.31, 7.03, 27.39], [-4.76, 6.35, 27.53], [-3.42, 12.46, 27.23], [-3.62, 12.69, 25.56], [2.25, 6.84, 50.45], [2.26, 6.83, 48.76], [-4.1, 8.89, 48.37], [2.46, 4.98, 48.38], [-4.92, 11.54, 48.39], [-2.45, 10.93, 48.38], [-5.64, 7.96, 47.87], [2.26, 6.83, 46.28], [-5.64, 7.95, 46.15], [2.26, 6.83, 44.56], [-4.06, 8.88, 44.13], [2.47, 5.02, 44.13], [-4.96, 11.55, 44.13], [-2.45, 10.9, 44.13], [-5.64, 7.96, 43.7], [2.27, 6.83, 42.16], [-5.65, 7.95, 42.01], [2.26, 6.83, 40.46], [-4.06, 8.88, 40.03], [2.47, 5.02, 40.04], [-4.96, 11.55, 40.03], [-2.45, 10.9, 40.03], [-5.64, 7.96, 39.61], [2.27, 6.83, 38.06], [-5.65, 7.95, 37.91], [2.26, 6.83, 36.36], [-4.06, 8.88, 35.94], [2.47, 5.02, 35.94], [-4.96, 11.55, 35.93], [-2.45, 10.9, 35.93], [-5.64, 7.96, 35.51], [2.27, 6.83, 33.96], [-5.65, 7.95, 33.81], [2.26, 6.83, 32.26], [-4.06, 8.88, 31.84], [2.47, 5.02, 31.84], [-4.96, 11.55, 31.83], [-2.45, 10.9, 31.83], [-5.64, 7.95, 31.4], [2.25, 6.84, 29.84], [-5.7, 7.91, 29.67], [2.25, 6.83, 28.13], [-4.09, 8.88, 27.79], [2.38, 5.03, 27.64], [-4.98, 11.47, 27.63], [-2.46, 10.8, 27.39], [-5.65, 7.99, 27.23], [-5.44, 8.2, 25.56]], "relaxed_positions_A": [[-2.25, 6.77, 7.32], [-4.51, 4.51, 7.15], [-4.5, 4.52, 10.36], [-2.25, 6.77, 10.43], [-2.26, 6.77, 13.58], [-4.51, 4.51, 13.58], [-4.51, 4.51, 16.77], [-2.26, 6.77, 16.77], [-2.28, 6.83, 19.97], [-4.51, 4.52, 19.87], [-4.51, 4.53, 22.94], [-2.44, 6.96, 23.07], [-2.25, 11.28, 7.32], [-4.51, 9.02, 7.15], [-4.5, 9.03, 10.36], [-2.25, 11.28, 10.43], [-2.26, 11.28, 13.58], [-4.51, 9.02, 13.58], [-4.51, 9.02, 16.77], [-2.26, 11.28, 16.77], [-2.23, 11.23, 19.98], [-4.59, 9.06, 20.01], [-4.76, 8.95, 23.28], [-2.09, 11.12, 23.08], [-6.76, 6.77, 7.32], [-9.02, 4.51, 7.15], [-9.01, 4.52, 10.36], [-6.77, 6.77, 10.43], [-6.77, 6.77, 13.58], [0.0, 0.0, 13.58], [0.0, 0.0, 16.77], [-6.77, 6.77, 16.77], [-6.82, 6.75, 19.98], [-4.54, 13.47, 20.01], [-4.42, 13.31, 23.28], [-6.94, 6.61, 23.08], [2.26, 6.77, 7.32], [0.01, 4.51, 7.15], [0.01, 4.52, 10.36], [2.26, 6.77, 10.43], [2.26, 6.77, 13.58], [0.0, 4.51, 13.58], [0.0, 4.51, 16.77], [2.26, 6.77, 16.77], [2.26, 6.78, 19.93], [0.03, 4.59, 20.01], [-0.09, 4.78, 23.29], [2.25, 6.79, 24.07], [-2.25, 2.26, 7.32], [0.01, 9.02, 7.15], [0.01, 9.03, 10.36], [-2.25, 2.26, 10.43], [-2.26, 2.26, 13.58], [0.0, 9.02, 13.58], [0.0, 9.02, 16.77], [-2.26, 2.26, 16.77], [-2.2, 2.29, 19.98], [0.08, 9.01, 20.01], [0.25, 9.14, 23.29], [-2.08, 2.45, 23.08], [-4.52, 4.56, 50.25], [-4.51, 4.55, 48.57], [-1.84, 2.1, 48.18], [-4.31, 2.7, 48.18], [-2.66, 4.75, 48.2], [-0.2, 4.14, 48.18], [1.13, 10.19, 47.67], [-4.51, 4.55, 46.08], [1.12, 10.19, 45.95], [-4.51, 4.55, 44.36], [-1.81, 2.08, 43.94], [-4.29, 2.74, 43.94], [-2.7, 4.76, 43.93], [-0.2, 4.11, 43.93], [1.13, 10.19, 43.51], [-4.5, 4.55, 41.96], [1.12, 10.18, 41.81], [-4.51, 4.55, 40.26], [-1.81, 2.08, 39.84], [-4.29, 2.74, 39.84], [-2.7, 4.76, 39.84], [-0.2, 4.11, 39.84], [1.13, 10.19, 39.41], [-4.5, 4.55, 37.86], [1.12, 10.18, 37.71], [-4.51, 4.55, 36.16], [-1.81, 2.08, 35.74], [-4.29, 2.74, 35.74], [-2.7, 4.76, 35.74], [-0.2, 4.11, 35.74], [1.13, 10.19, 35.31], [-4.5, 4.55, 33.76], [1.12, 10.18, 33.61], [-4.51, 4.55, 32.06], [-1.81, 2.08, 31.64], [-4.29, 2.74, 31.64], [-2.7, 4.76, 31.64], [-0.2, 4.11, 31.64], [1.14, 10.19, 31.23], [-4.51, 4.54, 29.64], [1.18, 10.24, 29.5], [-4.51, 4.55, 27.93], [-1.74, 2.13, 27.28], [-4.32, 2.76, 27.4], [-2.72, 4.74, 27.41], [-0.16, 4.13, 27.64], [1.13, 10.16, 27.11], [0.94, 9.96, 25.44], [-2.26, 9.07, 50.25], [-2.25, 9.06, 48.57], [0.41, 6.61, 48.18], [-2.06, 7.21, 48.18], [-0.41, 9.26, 48.2], [2.06, 8.65, 48.18], [-1.13, 5.68, 47.67], [-2.25, 9.07, 46.08], [-1.13, 5.67, 45.95], [-2.25, 9.06, 44.36], [0.45, 6.6, 43.94], [-2.04, 7.26, 43.94], [-0.45, 9.27, 43.93], [2.06, 8.62, 43.93], [-1.13, 5.68, 43.51], [-2.25, 9.06, 41.96], [-1.14, 5.67, 41.81], [-2.25, 9.06, 40.26], [0.45, 6.6, 39.84], [-2.04, 7.26, 39.84], [-0.45, 9.27, 39.84], [2.06, 8.62, 39.84], [-1.13, 5.68, 39.41], [-2.25, 9.06, 37.86], [-1.14, 5.67, 37.71], [-2.25, 9.06, 36.16], [0.45, 6.6, 35.74], [-2.04, 7.26, 35.74], [-0.45, 9.27, 35.74], [2.06, 8.62, 35.74], [-1.13, 5.68, 35.31], [-2.25, 9.06, 33.76], [-1.14, 5.67, 33.61], [-2.25, 9.06, 32.06], [0.45, 6.6, 31.64], [-2.04, 7.26, 31.64], [-0.45, 9.27, 31.64], [2.06, 8.62, 31.64], [-1.13, 5.68, 31.23], [-2.26, 9.06, 29.67], [-1.18, 5.73, 29.5], [-2.26, 9.06, 27.96], [0.44, 6.7, 27.51], [-2.09, 7.32, 27.28], [-0.42, 9.22, 27.64], [2.15, 8.62, 27.52], [-1.1, 5.68, 27.11], [-0.91, 5.49, 25.44], [-0.01, 2.3, 50.25], [0.0, 2.29, 48.57], [-6.36, 4.35, 48.18], [0.2, 0.45, 48.18], [-7.18, 7.0, 48.2], [-4.71, 6.39, 48.18], [-3.38, 12.44, 47.67], [0.0, 2.3, 46.08], [-3.39, 12.44, 45.95], [0.0, 2.29, 44.36], [-6.32, 4.34, 43.94], [0.22, 0.49, 43.94], [-7.21, 7.01, 43.93], [-4.71, 6.36, 43.93], [-3.38, 12.45, 43.51], [0.01, 2.29, 41.96], [-3.39, 12.44, 41.81], [0.0, 2.29, 40.26], [-6.32, 4.34, 39.84], [0.22, 0.49, 39.84], [-7.21, 7.01, 39.84], [-4.71, 6.36, 39.84], [-3.38, 12.45, 39.41], [0.01, 2.29, 37.86], [-3.39, 12.44, 37.71], [0.0, 2.29, 36.16], [-6.32, 4.34, 35.74], [0.22, 0.49, 35.74], [-7.21, 7.01, 35.74], [-4.71, 6.36, 35.74], [-3.38, 12.45, 35.31], [0.01, 2.29, 33.76], [-3.39, 12.44, 33.61], [0.0, 2.29, 32.06], [-6.32, 4.34, 31.64], [0.22, 0.49, 31.64], [-7.21, 7.01, 31.64], [-4.71, 6.36, 31.64], [-3.38, 12.44, 31.23], [-0.0, 2.29, 29.67], [-3.34, 12.39, 29.5], [-0.0, 2.29, 27.96], [-6.3, 4.36, 27.41], [0.16, 0.45, 27.64], [-7.28, 6.97, 27.28], [-4.7, 6.34, 27.42], [-3.41, 12.44, 27.11], [-3.6, 12.63, 25.43], [2.25, 6.81, 50.25], [2.26, 6.8, 48.57], [-4.1, 8.86, 48.18], [2.46, 4.96, 48.18], [-4.92, 11.51, 48.2], [-2.45, 10.91, 48.18], [-5.64, 7.93, 47.67], [2.26, 6.81, 46.08], [-5.64, 7.93, 45.95], [2.26, 6.8, 44.36], [-4.07, 8.85, 43.94], [2.47, 5.0, 43.94], [-4.96, 11.53, 43.93], [-2.45, 10.88, 43.93], [-5.64, 7.93, 43.51], [2.26, 6.81, 41.96], [-5.65, 7.93, 41.81], [2.26, 6.8, 40.26], [-4.07, 8.85, 39.84], [2.47, 5.0, 39.84], [-4.96, 11.53, 39.84], [-2.45, 10.88, 39.84], [-5.64, 7.93, 39.41], [2.26, 6.81, 37.86], [-5.65, 7.93, 37.71], [2.26, 6.8, 36.16], [-4.07, 8.85, 35.74], [2.47, 5.0, 35.74], [-4.96, 11.53, 35.74], [-2.45, 10.88, 35.74], [-5.64, 7.93, 35.31], [2.26, 6.81, 33.76], [-5.65, 7.93, 33.61], [2.26, 6.8, 32.06], [-4.07, 8.85, 31.64], [2.47, 5.0, 31.64], [-4.96, 11.53, 31.64], [-2.45, 10.88, 31.64], [-5.65, 7.93, 31.23], [2.26, 6.8, 29.68], [-5.69, 7.89, 29.5], [2.26, 6.8, 27.96], [-4.1, 8.9, 27.64], [2.36, 4.99, 27.5], [-4.95, 11.42, 27.51], [-2.42, 10.8, 27.29], [-5.65, 7.96, 27.11], [-5.45, 8.14, 25.43]], "largest_force_eV_per_A": 0.076}, "notes_on_the_results": {"warnings": ["In the slab of WO₃, the elements' potentials have shifted from the bulk's by amounts that differ by 0.48 eV, and their mean places its edges.", "WO₃'s bare levels, and so the dipole, are those of its partly filled plane, and may be far from a real surface's. So may the line-up, where the crystals hardly bond.", "In r²SCAN's narrower gaps the two crystals' bands overlap, so charge that passes between them may make the offsets too small.", "In the joined cell, through much of the slab of WO₃, some distances between neighbours have changed by about 0.7 Å beyond any strain, so it may no longer have the structure that is named."]}, "run_times": ["structure search with the learned potential PET-MAD and D3 (252 atoms): 952 s on 16 vCPUs (AMD EPYC).", "r²SCAN+rVV10 potentials and edges of a bulk crystal in our DFT code, 2 runs (2 to 8 atoms): 7 to 8 s each on 16 vCPUs (Intel Xeon).", "HSE06 band edges of a bulk crystal in our DFT code, 2 runs (2 to 8 atoms): 5 s each on 16 vCPUs (AMD EPYC).", "r²SCAN+rVV10 relaxation of a slab in our DFT code, 3 runs (60 to 252 atoms): 40 to 2,869 s each on 16 vCPUs (Intel Xeon).", "r²SCAN+rVV10 single point of a slab in our DFT code, 3 runs (60 to 252 atoms): 46 to 385 s each on 16 vCPUs (Intel Xeon)."]}